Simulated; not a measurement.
{"title": "I dissolved in Cu, between its sites and at its vacancies", "series": ["I in elemental metals, at vacancies", "I in elemental metals, between the sites", "Light impurities in Cu, at vacancies", "Light impurities in Cu, between the sites"], "method": "Plane-wave PAW DFT in VASP 6.6.1, in a neutral periodic cell of the ideal crystal, of fixed size, with no spin–orbit coupling. The supercells have no spin, though PBEsol tested the guest's main structures for a moment. The learned potentials PET-MAD-S 1.6 and PET-OMat-S 1.0 proposed structures and shaped the optimiser's steps, and give none of the values. r²SCAN relaxed them with quicker settings: a coarse 2×2×2 k-mesh, a smearing of 0.2 eV, a cutoff of 400 eV, and softer PAW datasets, some with fewer semicore shells. Those also gave the guest's force constants, by central differences with the host held still. Its final energies are single points at 500 eV, with the recommended or harder datasets, on a 6×6×6 mesh in the coarse mesh's density (Harris's energy), extrapolated from a smearing of 0.1 eV to none. For those each structure was given any symmetry that it had within 0.1 Å, and stretched to those datasets' lattice, which was relaxed at 800 eV. r²SCAN+rVV10, PBEsol and RPBE gave single points at those structures on the coarse mesh, stretched to each one's own lattice (for r²SCAN+rVV10 only to first order, by the pressure), and take r²SCAN's correction for the mesh and its force constants. Each relaxed its own gases and elements.", "search": "Each potential relaxed the guest from starts all over the crystal and within 2.8 Å of each vacancy, and shook the lowest forms. r²SCAN screened the unlike low ones by single points, and relaxed the likeliest. A lower form can be missed, and the guest meets no other defect or guest. Twenty random cases were searched again, harder and from another seed but with the same potentials. They gave no lower interstitial, and one trap that was 0.04 eV lower. ", "definitions": "A solution energy is that of putting one guest atom in the crystal, in the lowest form found, and is positive where that costs energy. It's static unless it has the zero-point energies, of the guest and the gas alone. At a vacancy the guest may take the empty site or lie beside it, and the removed atom joins the host. A binding energy is that gained when an interstitial guest meets a vacancy that is already there. A solubility is the guests per host atom in equilibrium with 1 bar of each named gas, for an ideal gas and guests that don't meet. Above about −2 it only says how far the guest's activity must fall for the solution to be dilute, and any compound that the guest forms with the host would cap it. Values at a temperature count the guest's own harmonic vibrations and its equivalent places, but not the host's vibrations, expansion, melting or changes of phase, which can be worth a decade or two. A relaxation volume is the defect's swelling of the crystal at a fixed shape: the rise in the cell's pressure times its volume, over the bulk modulus for an even scaling of the perfect crystal. A free crystal's can differ much where the crystal is anisotropic or its atoms shift under pressure, and a small one even in sign. The strain energy is roughly what the even swelling would release, and hasn't been taken off.", "known_errors": "We found no sound measurement for this sort of guest and host, so these values are unchecked. In tests, a still finer mesh moved solution and binding energies by up to 0.07 eV (6%) in eight cases, harder datasets at 600 eV by up to 0.04 eV (1%) in six, and a self-consistent density moved five solution energies by up to 0.03 eV (1%). Seventeen metals' vacancies were within 3% of a second program's. The fine mesh's own correction can be 0.6 eV (20 to 60%), so the other methods, which borrow it, aren't wholly independent. The cell's size wasn't tested. Relaxation volumes come from the coarse mesh, and were up to 12% off for five interstitials, and probably about 20% for copper's vacancy, though one doubtful test gave 50%.", "doubts": ["Some of these results are doubtful; see the notes after them."], "host": {"name": "Cu", "structure": "face-centred cubic", "space_group": "Fm-3m (225)", "r²SCAN lattice constants, Å": [3.574, 3.574, 3.574], "r²SCAN bulk modulus, under a uniform stretch with no relaxation, GPa": 162, "supercell": "108 sites, about 11 Å or more from their images"}, "forms": {"as an interstitial": {"solution energy, eV": {"from I₂ gas": {"static": {"r²SCAN": 6.29, "r²SCAN+rVV10": 6.34, "PBEsol": 5.89, "RPBE": 5.66}, "with zero-point energies": {"r²SCAN": 6.31, "r²SCAN+rVV10": 6.35, "PBEsol": 5.91, "RPBE": 5.68}}, "from HI, leaving H₂": {"static": {"r²SCAN": 6.37, "r²SCAN+rVV10": 6.41, "PBEsol": 5.98, "RPBE": 5.7}, "with zero-point energies": {"r²SCAN": 6.38, "r²SCAN+rVV10": 6.42, "PBEsol": 5.99, "RPBE": 5.72}}}, "agreement": "r²SCAN, r²SCAN+rVV10, PBEsol and RPBE put the static solution energy from I₂ gas from 5.66 to 6.34 eV, a spread of 11% of r²SCAN's value.", "log₁₀ of the solubility in this form": {"under I₂": {"100 °C": {"r²SCAN": -88.8, "r²SCAN+rVV10": -89.5, "PBEsol": -83.5, "RPBE": -80.4}, "400 °C": {"r²SCAN": -50.8, "r²SCAN+rVV10": -51.1, "PBEsol": -47.8, "RPBE": -46.1}, "800 °C": {"r²SCAN": -33.1, "r²SCAN+rVV10": -33.3, "PBEsol": -31.2, "RPBE": -30.1}}, "under HI and H₂": {"100 °C": {"r²SCAN": -90.5, "r²SCAN+rVV10": -91.0, "PBEsol": -85.3, "RPBE": -81.6}, "400 °C": {"r²SCAN": -51.9, "r²SCAN+rVV10": -52.2, "PBEsol": -49.0, "RPBE": -47.0}, "800 °C": {"r²SCAN": -33.9, "r²SCAN+rVV10": -34.1, "PBEsol": -32.1, "RPBE": -30.8}}}, "r²SCAN's lowest form": {"form": "The guest is on a site of Cu, 0.04 Å from its centre. Site with no atom of its own within 0.7 Å: Cu (2.5 Å from the guest). An atom of Cu (2.8 Å from the guest) lies off the sites, or shares one. An atom of Cu (2.8 Å from the guest) lies off the sites, or shares one.", "guest's nearest atoms' distances, Å": {"Cu": [2.68, 2.69, 2.69, 2.7, 2.7, 2.7, 2.7, 2.76, 2.76, 2.76, 2.76, 2.78, 2.78]}, "guest's Bader charge, e": -0.13, "guest's Bader volume, Å³": 20.0, "quanta of the guest's vibrations, meV": [13, 14, 14], "relaxation volume, Å³": 38.3, "strain energy of the fixed cell, eV": 0.6, "atoms around the guest (x y z from it, Å)": "Cu -1.90 1.90 0.00; Cu -1.93 -1.88 0.00; Cu 1.88 1.93 0.00; Cu -1.93 0.04 -1.89; Cu -1.93 0.04 1.89; Cu -0.04 1.93 -1.89; Cu -0.04 1.93 1.89; Cu -0.27 -1.87 -2.01; Cu -0.27 -1.87 2.01; Cu 1.87 0.27 -2.01; Cu 1.87 0.27 2.01; Cu 1.82 -1.82 -1.07; Cu 1.82 -1.82 1.07"}}, "at a vacancy": {"lone vacancy's formation energy, eV": {"r²SCAN": 1.16, "r²SCAN+rVV10": 1.26, "PBEsol": 1.25, "RPBE": 0.95}, "solution energy, with the making of the vacancy, eV": {"from I₂ gas": {"static": {"r²SCAN": 2.95, "r²SCAN+rVV10": 2.82, "PBEsol": 2.49, "RPBE": 2.83}, "with zero-point energies": {"r²SCAN": 2.97, "r²SCAN+rVV10": 2.84, "PBEsol": 2.51, "RPBE": 2.85}}, "from HI, leaving H₂": {"static": {"r²SCAN": 3.03, "r²SCAN+rVV10": 2.89, "PBEsol": 2.58, "RPBE": 2.87}, "with zero-point energies": {"r²SCAN": 3.04, "r²SCAN+rVV10": 2.9, "PBEsol": 2.59, "RPBE": 2.89}}}, "binding energy, eV": {"static": {"r²SCAN": 4.49, "r²SCAN+rVV10": 4.78, "PBEsol": 4.65, "RPBE": 3.78}, "with zero-point energies": {"r²SCAN": 4.49, "r²SCAN+rVV10": 4.77, "PBEsol": 4.65, "RPBE": 3.78}}, "agreement": "r²SCAN, r²SCAN+rVV10, PBEsol and RPBE put the static binding energy from 3.78 to 4.78 eV, a spread of 22% of r²SCAN's value.", "log₁₀ of the vacancies per host atom that would trap half of the guests": {"100 °C": {"r²SCAN": -59.5, "r²SCAN+rVV10": -63.3, "PBEsol": -61.6, "RPBE": -49.8}, "400 °C": {"r²SCAN": -32.4, "r²SCAN+rVV10": -34.5, "PBEsol": -33.6, "RPBE": -27.1}, "800 °C": {"r²SCAN": -19.9, "r²SCAN+rVV10": -21.2, "PBEsol": -20.6, "RPBE": -16.5}}, "log₁₀ of the solubility in this form, with vacancies in equilibrium": {"under I₂": {"100 °C": {"r²SCAN": -44.9, "r²SCAN+rVV10": -43.2, "PBEsol": -38.7, "RPBE": -43.4}, "400 °C": {"r²SCAN": -27.0, "r²SCAN+rVV10": -26.0, "PBEsol": -23.5, "RPBE": -26.1}, "800 °C": {"r²SCAN": -18.6, "r²SCAN+rVV10": -18.0, "PBEsol": -16.4, "RPBE": -18.0}}, "under HI and H₂": {"100 °C": {"r²SCAN": -46.6, "r²SCAN+rVV10": -44.7, "PBEsol": -40.5, "RPBE": -44.6}, "400 °C": {"r²SCAN": -28.1, "r²SCAN+rVV10": -27.1, "PBEsol": -24.7, "RPBE": -27.0}, "800 °C": {"r²SCAN": -19.5, "r²SCAN+rVV10": -18.8, "PBEsol": -17.3, "RPBE": -18.7}}}, "in r²SCAN": {"form": "The guest is on a site of Cu, 0.0 Å from its centre.", "guest's nearest atoms' distances, Å": {"Cu": [2.67, 2.67, 2.67, 2.67, 2.67, 2.67, 2.67, 2.67, 2.67, 2.67, 2.67, 2.67]}, "guest's Bader charge, e": -0.19, "guest's Bader volume, Å³": 19.6, "quanta of the guest's vibrations, meV": [15, 15, 15], "relaxation volume, Å³": 16.4, "strain energy of the fixed cell, eV": 0.11, "atoms around the guest (x y z from it, Å)": "Cu 1.89 0.00 1.89; Cu 1.89 0.00 -1.89; Cu -1.89 0.00 1.89; Cu -1.89 0.00 -1.89; Cu 0.00 1.89 1.89; Cu 0.00 1.89 -1.89; Cu 1.89 1.89 0.00; Cu -1.89 1.89 0.00; Cu 0.00 -1.89 1.89; Cu 0.00 -1.89 -1.89; Cu 1.89 -1.89 0.00; Cu -1.89 -1.89 0.00"}}}, "notes_on_the_results": {"doubts": ["The fixed cell holds 0.60 eV of strain with the lowest interstitial, and in a larger one its energy would probably be lower by half of that or more."]}, "run_times": ["a perfect crystal, relaxed in r²SCAN in VASP, 3 runs (1 atoms): 43 to 139 s each on 32 vCPUs (AMD EPYC).", "a perfect crystal, relaxed in PBEsol in VASP, 2 runs (1 atoms): 47 to 59 s each on 32 vCPUs (AMD EPYC).", "a perfect crystal, relaxed in RPBE in VASP, 2 runs (1 atoms): 54 to 70 s each on 32 vCPUs (AMD EPYC, Intel Xeon).", "a perfect crystal, relaxed in r²SCAN+rVV10 in VASP, 2 runs (1 atoms): 77 to 83 s each on 32 vCPUs (Intel Xeon).", "a reference gas, relaxed in r²SCAN in VASP, with its vibrations, 3 runs (2 atoms): 191 to 381 s each on 16 vCPUs (AMD EPYC, Intel Xeon).", "a reference gas, relaxed in PBEsol in VASP, with its vibrations, 3 runs (2 atoms): 65 to 195 s each on 16 vCPUs (AMD EPYC).", "a reference gas, relaxed in RPBE in VASP, with its vibrations, 3 runs (2 atoms): 65 to 102 s each on 16 vCPUs (AMD EPYC).", "a reference gas, relaxed in r²SCAN+rVV10 in VASP, with its vibrations, 3 runs (2 atoms): 435 to 550 s each on 16 vCPUs (AMD EPYC, Intel Xeon).", "single points in r²SCAN and r²SCAN+rVV10 in VASP, with Bader charges by critic2, and r²SCAN's levels on the fine mesh, 6 runs (107 to 109 atoms): 1,511 to 3,535 s each on 32 vCPUs (AMD EPYC, Intel Xeon).", "a PBEsol single point in VASP, on the coarse mesh, 6 runs (107 to 109 atoms): 503 to 1,195 s each on 16 vCPUs (AMD EPYC, Intel Xeon).", "a RPBE single point in VASP, on the coarse mesh, 6 runs (107 to 109 atoms): 669 to 907 s each on 16 vCPUs (AMD EPYC, Intel Xeon).", "a search for forms and paths with the learned potential PET-MAD-S 1.6, which only proposes structures (109 atoms): 1,907 s on 8 vCPUs (Intel Xeon).", "a search for forms and paths with the learned potential PET-OMat-S 1.0, which only proposes structures (109 atoms): 1,926 s on 8 vCPUs (Intel Xeon).", "the choice of the next runs, with any further paths from the learned potential PET-MAD-S 1.6, 7 runs: 3 to 73 s each on 4 vCPUs (AMD EPYC, Intel Xeon).", "a r²SCAN single point in VASP, to screen a proposed structure, 33 runs (109 atoms): 471 to 1,448 s each on 16 vCPUs (AMD EPYC, Intel Xeon).", "a r²SCAN relaxation in VASP, with the guest's force constants, 2 runs (108 to 109 atoms): 1,460 to 2,867 s each on 32 vCPUs (AMD EPYC).", "a r²SCAN search for a saddle in VASP, with the guest's force constants and a descent to its ends, 3 runs (109 atoms): 1,771 to 9,791 s each on 32 vCPUs (AMD EPYC, Intel Xeon).", "PBEsol single points in VASP, with and without spin, 3 runs (108 to 109 atoms): 1,272 to 1,848 s each on 16 vCPUs (AMD EPYC, Intel Xeon).", "a search for single sites' forms with the learned potential PET-MAD-S 1.6, which only proposes structures (107 atoms): 219 s on 4 vCPUs (AMD EPYC).", "a search for single sites' forms with the learned potential PET-OMat-S 1.0, which only proposes structures (107 atoms): 109 s on 4 vCPUs (AMD EPYC).", "a r²SCAN relaxation in VASP (107 atoms): 879 s on 32 vCPUs (AMD EPYC).", "a search for the guest's forms at a vacancy with the learned potential PET-MAD-S 1.6, which only proposes structures (108 atoms): 385 s on 8 vCPUs (Intel Xeon).", "a search for the guest's forms at a vacancy with the learned potential PET-OMat-S 1.0, which only proposes structures (108 atoms): 190 s on 8 vCPUs (Intel Xeon)."]}